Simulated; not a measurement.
{"formula": "BaLa4Si3O13", "space_group": "P6_3", "property": "orbital make-up of the electronic states", "method": {"name": "r²SCAN, with Löwdin's projections of the states", "program": "our DFT code", "known_error": "In our tests on 61 crystals, our DFT code and VASP agreed within 0.05 eV on a centre and 1 point on a share nine times in ten, but another choice of orbitals often changes a share by 10 to 60% of itself, and typically moves a centre by 0.1 eV, or by 0.3 for an early metal's d and 0.7 for a metal's p."}, "notes": ["Our DFT code projects the states on free atoms' orbitals, made orthogonal by Löwdin's method, and our own script averages over energy, so counts and shares are approximate.", "A shell's centre is the mean energy of the middle 80% of its filled states, over all its element's atoms, and its marks are the means around their 10% and 90% points. Its count includes its share of the bonds, so a formally empty shell has one too.", "What a shell has below the lowest energy that is counted, as in the 2s bands of N, O and F, is left out, so its count can be short.", "Energies are from the valence-band top, and states are counted down to −12 eV, or −17 for Ba 5p. A shell may have gaps between its marks, so its centre is a mean and needn't be a level. Weight in a distant band can pull a mark far out, and the centre too.", "The shares of the highest filled and the lowest empty state are means over any states that are degenerate with them. Those within 0.3 eV can differ, since a flatter band nearby can outweigh that state.", "The rest of the states lies in shells that aren't named, such as most elements' outer s, or in no orbital, as between the atoms. Most metals' empty p shells aren't projected on, so their neighbours' counts and shares take in part of that weight.", "The empty d shell of Ba is projected on for the shares, and not for the counts.", "The d shells of Ba and La are wide enough to take in part of the neighbours' states, so their weight in the filled states can be too high.", "The f shell of La is empty in the free atom, so its count is mixed in from other states, and its weight in the filled states depends much on the projection.", "r²SCAN puts the empty f levels of La too low, so their share of the lowest empty states can be too high.", "These states are calculated without spin–orbit coupling, which would split Ba 5p.", "The remaining notes are on the crystal's structure and ground state.", "The gap in r²SCAN is typically 20 to 30% too narrow, by our tests."], "structure": {"cell": {"a": 9.77, "c": 7.351}, "sites": [["Ba", "2b", "1/3", "2/3", 0.0004], ["La", "2b", "1/3", "2/3", 0.4985], ["La", "6c", 0.0113, 0.2422, 0.753], ["Si", "6c", 0.0267, 0.3941, 0.2489], ["O", "2a", 0, 0, 0.2411], ["O", "6c", 0.0771, 0.3275, 0.4265], ["O", "6c", 0.0962, 0.3453, 0.0733], ["O", "6c", 0.1129, 0.5858, 0.2716], ["O", "6c", 0.1639, 0.6884, 0.7281]], "relaxed_in": "r²SCAN", "starting_structure": "a guess, made by putting other elements into another crystal's structure, and relaxing or resizing it with learned potentials"}, "values": {"filled_shells": {"Ba 5p": {"electrons_per_atom": 5.9, "centre_eV": -9.95, "lower_mark_eV": -10.1, "upper_mark_eV": -7.9}, "La 5d": {"electrons_per_atom": 1.1, "centre_eV": -2.39, "lower_mark_eV": -4.5, "upper_mark_eV": -0.8}, "La 4f": {"electrons_per_atom": 0.2, "centre_eV": -1.43, "lower_mark_eV": -3.8, "upper_mark_eV": -0.4}, "Si 3p": {"electrons_per_atom": 0.9, "centre_eV": -3.7, "lower_mark_eV": -4.2, "upper_mark_eV": -2.5}, "O 2p": {"electrons_per_atom": 5.0, "centre_eV": -2.01, "lower_mark_eV": -4.4, "upper_mark_eV": -0.5}}, "shares_within_0.3_eV_of_the_valence_band_top_percent": {"O 2p": 92, "La 5d": 3, "La 4f": 2, "the rest": 3}, "shares_within_0.3_eV_of_the_conduction_band_bottom_percent": {"La 4f": 90, "La 5d": 6, "O 2p": 1, "Ba 5d": 1, "the rest": 1}, "shares_of_the_highest_filled_state_percent": {"O 2p": 94, "La 5d": 2, "La 4f": 1, "the rest": 3}, "shares_of_the_lowest_empty_state_percent": {"La 4f": 82, "La 5d": 5, "O 2p": 1, "the rest": 12}}, "ground_state": {"method": "r²SCAN", "program": "our DFT code", "energy_above_hull_meV_per_atom": 0, "magnetic_order": "none"}, "notes_on_the_results": {"notes": ["The highest energy at which Ba 5p holds most of the states is −9.89 eV, and the next band begins 4.00 eV above that."]}, "run_times": {"this_property": ["Our DFT code, r²SCAN single point with density of states, 2 runs (42 atoms, 36 k-points, 392-point k-mesh for the density of states): 2.3 min each on 16 vCPUs (AMD EPYC).", "Of these, the runs added for the analysis of the shells (methods run: r²SCAN) used 37 vCPU-minutes.", "Of these, the runs added for the analysis of the band edges (methods run: r²SCAN) used 37 vCPU-minutes.", "A calculation may also rest on runs that weren't added for it."]}}